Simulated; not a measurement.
{"property": "nucleation of a metal on a surface: a small cluster, flat against heaped", "metal": "Rh", "atoms": 2, "substrate": "a free monolayer of MoS₂, with one top S in 16 missing", "series": ["Rh clusters on a free monolayer of MoS₂, with one top S in 16 missing, by the number of atoms", "Clusters of 2 atoms on a free monolayer of MoS₂, with one top S in 16 missing, by the metal", "Clusters of 2 Rh atoms, by the substrate"], "slab": "The sheet has the bulk crystal's lattice, and one atom is held so that it can't drift. Its cell has 47 atoms.", "method": "Plane-wave PAW DFT, with a dipole correction, a 2×2 k-mesh and 0.03 eV of Gaussian smearing, from which the energies are extrapolated to none. r²SCAN+rVV10 (cutoff 450 eV) chose the structures. PBEsol (420 eV) and rev-vdW-DF2 (420 eV) relaxed those again wherever they give a value, with no wider search. All are on r²SCAN+rVV10's lattice. HSE06+D3(BJ) (420 eV) gives single points on r²SCAN+rVV10's structures. In the DFT code each final energy had a search for lower electronic states with collinear spins, which doesn't try every magnetic order. There is no spin–orbit, zero-point or thermal term, and no vibrations were calculated. The free atom is in each method's lowest state, which needn't be the real atom's.", "search": "The learned potentials PET-MAD-S v1.6.0 and PET-OMat-S v1.0.0 (with D3) and a third one relaxed 350 random, grown and altered starts, and any that split or came within 4.3 Å of its periodic image was dropped. r²SCAN+rVV10 at 450 eV on a 1×1 k-mesh shifted off Γ began to relax 11 of their low structures, and went on with 7, of which 3 had the full settings. A potential also chose some of the relaxations' steps, but every structure here ends on DFT's own forces (at most 0.06 eV/Å, or 0.08 in the other relaxed methods).", "definitions": "A cluster is heaped if an atom sits on top of others, or stands over 1.2 Å above one and clearly further from the slab, so an upright one counts. Any other is called flat, and can be tilted, puckered or even three-dimensional. Either may be a saddle. One under which a bond of the slab has parted counts apart, as reacted. Reactions, alloying and defects weren't searched for. But for their difference, the energies are of the lower of flat and heaped, and a positive binding is a gain.", "known_errors": "This method missed our own marks against measurements. In r²SCAN+rVV10, dimers' binding on metals had a median error of 47% (0.09 eV; always guessing the measured median gives 34%), too strong in 6 of 14, with the right sign in 10 of 11 changes over 0.1 eV. Lone atoms' binding, nearly all on metals, had a median error of 26% (0.53 eV; always guessing the measured median gives 15%), too strong in 21 of 26, with the right sign in 48 of 62 changes over 0.1 eV. Whether the flat cluster of six is the lower gave the observed wetting in 50 of 59 pairs, and wrongly said 'wets' in 9 and 'does not wet' in 0, while guessing that metals alone are wetted gets 50. No nitride, silica or passivated face was among these. A search of twice the effort from another seed, on 25 random pairs of this sort, ended over 0.1 eV lower for 8 of 129 structures and as much higher for 1 (by at most 1.2 eV, or 11% of that one's binding against free atoms). It found 6 forms that the first hadn't, and missed 3. With a denser mesh (and a metal one layer thicker) or a wider sheet, the binding per atom of 12 clusters of four against free atoms moved by at most 0.09 eV (2%). Heaped less flat moved by at most 0.11 eV (10% of its mean size), but for one case whose new search missed the lowest heap, by 2.0 eV.", "doubts": ["The lone adatom sits in the cell's one vacancy, so a binding against lone adatoms or smaller clusters sets one cluster on one vacancy against parts that each have their own. It's far weaker than the binding of an atom that arrives over the perfect sheet, and a negative value doesn't mean that the atoms repel.", "Some of these results are doubtful; see the notes after them."], "energies_eV": {"heaped less flat, for the whole cluster (positive if flat is lower)": {"r²SCAN+rVV10": 3.31, "PBEsol": 3.65, "rev-vdW-DF2": 3.33, "HSE06+D3(BJ)": 3.29}, "binding per atom, against lone adatoms": {"r²SCAN+rVV10": -0.61, "PBEsol": -0.38, "rev-vdW-DF2": -0.49, "HSE06+D3(BJ)": -0.84}, "binding of the last atom, against a lone adatom": {"r²SCAN+rVV10": -1.22, "PBEsol": -0.77, "rev-vdW-DF2": -0.99, "HSE06+D3(BJ)": -1.68}, "energy per atom over the bulk metal": {"r²SCAN+rVV10": 1.67, "PBEsol": 1.61, "rev-vdW-DF2": 1.62}, "binding per atom, against free atoms": {"r²SCAN+rVV10": 4.12, "PBEsol": 5.06, "rev-vdW-DF2": 4.49, "HSE06+D3(BJ)": 3.8}}, "agreement_on_the_sign": {"heaped less flat, for the whole cluster (positive if flat is lower)": "all 4 methods agree", "binding per atom, against lone adatoms": "all 4 methods agree"}, "structures_in_r²SCAN+rVV10": {"surface_cell_ang": [[12.69, 0.0], [-6.35, 10.99]], "flat": {"shape": "a line", "raised_atoms": 0, "distances_between_neighbours_ang": [2.35], "each_atom's_nearest_in_the_slab_ang": ["S 2.34, S 2.34, Mo 2.59", "S 2.40, S 2.40, Mo 2.69, Mo 2.69"], "heights_over_the_clean_slab's_highest_atom_but_H_ang": [0.91, 0.54], "largest_move_of_a_slab_atom_but_H_ang": 0.12, "bader_charge_e": 0.09, "atoms'_Hirshfeld_moments_muB": [0.9, 0.6], "moment_of_the_cell_muB": 2.0, "highest_filled_and_lowest_empty_level_on_the_mesh_from_the_vacuum_eV": [-5.1, -4.67], "binding_within_the_cluster_lifted_off_and_frozen_eV": 2.36, "binding_of_that_frozen_cluster_to_the_slab_eV": 5.88, "distance_to_its_periodic_image_ang": 10.8, "atoms_from_its_middle_ang": ["Rh 0.00 -1.16 0.19", "Rh 0.00 1.16 -0.19"], "nearest_slab_atoms_ang": ["S -1.62 -2.56 -0.75", "S 1.61 -2.56 -0.75", "S 1.59 2.87 -0.73", "S -1.60 2.87 -0.73", "Mo 0.00 -1.70 -2.35", "Mo 1.61 1.09 -2.34", "Mo -1.61 1.09 -2.34", "S 3.16 0.15 -0.78", "S -3.16 0.15 -0.78", "Mo 0.00 3.78 -2.32"]}, "heaped": {"shape": "a line", "raised_atoms": 1, "distances_between_neighbours_ang": [2.34], "each_atom's_nearest_in_the_slab_ang": ["S 3.69", "S 2.25, S 2.31, S 2.31"], "heights_over_the_clean_slab's_highest_atom_but_H_ang": [3.5, 1.27], "largest_move_of_a_slab_atom_but_H_ang": 0.09, "bader_charge_e": 0.29, "atoms'_Hirshfeld_moments_muB": [2.4, 0.8], "moment_of_the_cell_muB": 4.0, "highest_filled_and_lowest_empty_level_on_the_mesh_from_the_vacuum_eV": [-4.83, -4.49], "binding_within_the_cluster_lifted_off_and_frozen_eV": 2.37, "binding_of_that_frozen_cluster_to_the_slab_eV": 2.55, "distance_to_its_periodic_image_ang": 12.3, "atoms_from_its_middle_ang": ["Rh 0.02 0.35 1.11", "Rh -0.02 -0.35 -1.11"], "nearest_slab_atoms_ang": ["S -0.07 1.50 -2.39", "S -1.66 -1.43 -2.33", "S 1.61 -1.44 -2.34", "Mo -0.03 -0.48 -3.92"]}}, "states_in_HSE06+D3(BJ)": {"flat": {"moment_of_the_cell_muB": 2.0, "highest_filled_and_lowest_empty_level_on_the_mesh_from_the_vacuum_eV": [-5.41, -4.18]}, "heaped": {"moment_of_the_cell_muB": 4.0, "highest_filled_and_lowest_empty_level_on_the_mesh_from_the_vacuum_eV": [-4.86, -4.14]}, "clean slab": {"band_edges_from_the_vacuum_on_a_3x3_mesh_through_Gamma_eV": [-6.25, -4.62]}, "D3's_part_of_heaped_less_flat_which_can_jump_with_coordination_eV": 0.42}, "lone_adatom": {"binding_against_the_free_atom_eV": {"r²SCAN+rVV10": 4.73, "PBEsol": 5.44, "rev-vdW-DF2": 4.98, "HSE06+D3(BJ)": 4.64}, "in_r²SCAN+rVV10": {"each_atom's_nearest_in_the_slab_ang": ["Mo 2.55, Mo 2.65, Mo 2.65"], "heights_over_the_clean_slab's_highest_atom_but_H_ang": [0.25], "largest_move_of_a_slab_atom_but_H_ang": 0.09, "bader_charge_e": -0.09, "atoms'_Hirshfeld_moments_muB": [0.8], "moment_of_the_cell_muB": 1.0, "highest_filled_and_lowest_empty_level_on_the_mesh_from_the_vacuum_eV": [-5.55, -5.01]}}, "free_atom's_unpaired_electrons": {"r²SCAN+rVV10": 3.0, "PBEsol": 3.0, "rev-vdW-DF2": 3.0, "HSE06+D3(BJ)": 3.0}, "bulk_metal_cohesive_energy_eV": {"r²SCAN+rVV10": 5.79, "PBEsol": 6.68, "rev-vdW-DF2": 6.11}, "clean_slab_in_r²SCAN+rVV10": {"band_edges_from_the_vacuum_on_a_3x3_mesh_through_Gamma_eV": [-6.02, -4.85]}, "notes_on_the_results": {"doubts": ["Only the flat cluster has an atom in the vacancy, so heaped less flat is largely the vacancy's binding, and not a preference of shape.", "The program questioned the state or energy of the heaped cluster in HSE06+D3(BJ) (unfinished_search)."]}, "run_times": ["relaxations with a learned potential, and not DFT, 6 runs (48 to 49 atoms): 1 to 18 s each on one shared H100.", "search for a cluster's structures on the learned potential PET-MAD-S v1.6.0, 2 runs (48 to 49 atoms): 75 to 203 s each on 8 vCPUs (AMD EPYC, Intel Xeon).", "search for a cluster's structures on the learned potential PET-OMat-S v1.0.0, 2 runs (48 to 49 atoms): 77 to 257 s each on 8 vCPUs (AMD EPYC).", "r²SCAN+rVV10 points of a first look at a cluster, in the DFT code, 5 runs (48 to 49 atoms): 72 to 191 s each on 8 vCPUs (AMD EPYC, Intel Xeon).", "r²SCAN+rVV10 points of a first look at a cluster (first steps chosen on PET-MAD-S v1.6.0, corrected to them), in the DFT code, 4 runs (48 to 49 atoms): 176 to 302 s each on 8 vCPUs (AMD EPYC, Intel Xeon).", "r²SCAN+rVV10 points of a first look at a cluster (first steps chosen on PET-OMat-S v1.0.0, corrected to them), in the DFT code, 5 runs (48 to 49 atoms): 124 to 349 s each on 8 vCPUs (Intel Xeon).", "r²SCAN+rVV10 points that relax a cluster (first steps chosen on PET-MAD-S v1.6.0, corrected to them), in the DFT code, 3 runs (48 to 49 atoms): 129 to 466 s each on 8 vCPUs (AMD EPYC, Intel Xeon).", "r²SCAN+rVV10 points that relax a cluster, in the DFT code, 2 runs (49 atoms): 92 to 339 s each on 8 vCPUs (Intel Xeon).", "r²SCAN+rVV10 points that relax a cluster (first steps chosen on PET-OMat-S v1.0.0, corrected to them), in the DFT code, 3 runs (49 atoms): 56 to 877 s each on 8 vCPUs (AMD EPYC, Intel Xeon).", "r²SCAN+rVV10 points that relax a cluster, with the search for lower states, in the DFT code (49 atoms): 281 s on 16 vCPUs (AMD EPYC).", "r²SCAN+rVV10 points that relax a cluster, with the search for lower states (first steps chosen on PET-MAD-S v1.6.0, corrected to them), in the DFT code, 3 runs (48 to 49 atoms): 247 to 392 s each on 16 vCPUs (AMD EPYC, Intel Xeon).", "PBEsol points that relax a cluster, with the search for lower states, in the DFT code (49 atoms): 306 s on 16 vCPUs (Intel Xeon).", "rev-vdW-DF2 points that relax a cluster, with the search for lower states, in the DFT code (49 atoms): 248 s on 16 vCPUs (AMD EPYC).", "HSE06+D3(BJ) single point of a cluster on its slab, with the search for lower states, in the DFT code, 3 runs (48 to 49 atoms): 42 to 240 s each on one H200.", "r²SCAN+rVV10 single points of a cluster lifted off its slab, with the search for lower states, in the DFT code, 2 runs (2 atoms): 168 to 255 s each on 8 vCPUs (Intel Xeon).", "PBEsol points that relax a cluster, with the search for lower states (first steps chosen on PET-MAD-S v1.6.0, corrected to them), in the DFT code, 2 runs (48 to 49 atoms): 116 to 229 s each on 16 vCPUs (Intel Xeon).", "rev-vdW-DF2 points that relax a cluster, with the search for lower states (first steps chosen on PET-MAD-S v1.6.0, corrected to them), in the DFT code, 2 runs (48 to 49 atoms): 237 to 303 s each on 16 vCPUs (AMD EPYC).", "r²SCAN+rVV10 relaxation of a clean slab (47 atoms): 125 s on 16 vCPUs (AMD EPYC).", "test of whether clusters break a slab's bonds, on the learned potential PET-MAD-S v1.6.0 (51 atoms): 113 s on 4 vCPUs (AMD EPYC).", "test of whether clusters break a slab's bonds, on the learned potential PET-OMat-S v1.0.0 (51 atoms): 122 s on 4 vCPUs (AMD EPYC).", "drawing of a cluster's random starts, 14 runs (48 to 53 atoms): 2 to 6 s each on 4 vCPUs (AMD EPYC).", "PBEsol relaxation of a clean slab, 2 runs (47 atoms): 14 to 40 s each on 16 vCPUs (AMD EPYC).", "rev-vdW-DF2 relaxation of a clean slab, 2 runs (47 atoms): 23 to 50 s each on 16 vCPUs (AMD EPYC).", "r²SCAN+rVV10 single point of a clean slab, with the search for lower states, in the DFT code (47 atoms): 124 s on 16 vCPUs (AMD EPYC).", "r²SCAN+rVV10 states of a free atom in the DFT code (1 atoms): 35 s on 8 vCPUs (AMD EPYC).", "r²SCAN+rVV10 relaxation of a bulk metal in the DFT code (1 atoms): 9 s on 8 vCPUs (AMD EPYC).", "r²SCAN+rVV10 single point of a clean slab, for its band edges, in the DFT code (47 atoms): 10 s on one H200.", "PBEsol single point of a clean slab, with the search for lower states, in the DFT code (47 atoms): 35 s on 16 vCPUs (AMD EPYC).", "PBEsol states of a free atom in the DFT code (1 atoms): 15 s on 8 vCPUs (AMD EPYC).", "PBEsol relaxation of a bulk metal in the DFT code (1 atoms): 8 s on 8 vCPUs (AMD EPYC).", "rev-vdW-DF2 single point of a clean slab, with the search for lower states, in the DFT code (47 atoms): 39 s on 16 vCPUs (AMD EPYC).", "rev-vdW-DF2 states of a free atom in the DFT code (1 atoms): 26 s on 8 vCPUs (AMD EPYC).", "rev-vdW-DF2 relaxation of a bulk metal in the DFT code (1 atoms): 8 s on 8 vCPUs (AMD EPYC).", "HSE06+D3(BJ) single point of a clean slab, with the search for lower states, in the DFT code (47 atoms): 30 s on one H100.", "HSE06+D3(BJ) states of a free atom in the DFT code (1 atoms): 34 s on 8 vCPUs (AMD EPYC).", "HSE06+D3(BJ) single point of a clean slab, for its band edges, in the DFT code (47 atoms): 10 s on one H100."]}